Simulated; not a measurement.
{"formula": "GaSb4F13", "space_group": "I-4", "property": "Bader charges", "method": {"name": "r²SCAN, with Bader's analysis of the density", "program": "our DFT code", "known_error": "In our tests on over 100 crystals, our DFT code's and VASP's mean charges of an element differed by 0.01 e in the median, and by about 0.3 e at most, in perchlorates, where our DFT code's match a calculation with all the electrons."}, "notes": ["A Bader charge is not an oxidation state: in a salt it's usually smaller, and in an alloy it also counts how the atoms share the space.", "Our own script averages the atoms' charges, and gives any maximum of the density on a bond between two like atoms of a non-metal or metalloid to those atoms.", "The values leave out spin–orbit coupling.", "The remaining notes are on the crystal's structure and ground state.", "The gap of a halide in r²SCAN is typically 25 to 35% too narrow, by our tests."], "structure": {"cell": {"a": 9.554, "c": 6.341}, "sites": [["Ga", "2a", 0, 0, 0], ["Sb", "8g", 0.0251, 0.2979, 0.4984], ["F", "2c", 0, 0.5, 0.25], ["F", "8g", 0.0689, 0.8508, 0.6674], ["F", "8g", 0.0847, 0.3688, 0.9005], ["F", "8g", 0.0981, 0.7693, 0.2749]], "relaxed_in": "r²SCAN", "starting_structure": "a guess, made by putting other elements into another crystal's structure, and relaxing or resizing it with learned potentials"}, "values": {"mean_charges_e": {"Ga": 0.95, "Sb": 2.25, "F": -0.76}, "mean_basin_volumes_Å3": {"Ga": 24.3, "Sb": 17.8, "F": 14.8}}, "ground_state": {"method": "r²SCAN", "program": "our DFT code", "energy_above_hull_meV_per_atom": 99, "magnetic_order": "none"}, "run_times": {"this_property": ["Our DFT code, r²SCAN single point with Bader charges (18 atoms, 160 k-points): 36 s on 4 vCPUs (AMD EPYC)."]}}